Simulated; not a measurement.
{"film": "amorphous In–Ga–Zn oxide (In:Ga:Zn = 2:1:1)", "defect": "an added O₂ molecule", "series": "O₂ molecules in amorphous In–Ga–Zn oxide (In:Ga:Zn = 2:1:1), from site to site", "method": "Plane-wave PAW DFT in our DFT code, at the one k-point (¼, ¼, ¼) and at the film's own fixed lattice. r²SCAN found the structures, with the middle of a smooth cutoff at 330 eV in the searches and then at 540 eV. HSE06, DD-PBE0 and HISS are single points at those structures, at 510 eV. DD-PBE0 has 1/ε∞ = 0.267 of exact exchange, by the film's calculated ε∞, and HISS is a double range-separated hybrid. An even number of electrons was relaxed without spin, and then tested for a lower magnetic state in r²SCAN, but not in the hybrids. \"HSE06, relaxed\" is no single point, but has each structure converged again in HSE06. At each charge DFT relaxed starting structures about the site. Where a first round of those gave a form of the wanted sort, with an even number of electrons, a learned potential proposed more. The lowest form of that sort was taken, which needn't be the lowest in the cell. Where hops were searched, it then settled, step by step, into any lower minimum that it reaches with its charge kept, either over less than 0.2 eV or, if that minimum is no hop away, by a way no higher than its lowest hop. The film wasn't annealed about it. The two added O stay bonded: as a molecule at 0, a superoxide at −1 and a peroxide at −2. Unlike other even forms, the molecule was relaxed with spin, as a triplet, and has to keep at least 1.4 of its spin of 2 on its own atoms. Two separate added O may lie lower, and so may the charge −4, as two oxide ions. The first starts lay within about 3.5 Å of the chosen O, and were followed wherever they relaxed to. No dispersion correction was added, which would lower a molecule's energy in the film. Its turning and rattling are treated as harmonic vibrations, which is crude in a wide void. A hop moves the defect by over 1.5 Å, or changes which anions are bonded to each other. It keeps its charge all the way, and in r²SCAN has a barrier back of at least 0.15 eV. Ways on which the charge leaves for a band weren't aimed at, and don't count. A hop may only cross the void that it's in, and leaving that can take several times as much, so the lowest doesn't show how mobile it is. It starts beside its cell's widest void, so the barriers to leaving that are probably higher than those between narrower places. Only the triplet's moves to other voids were aimed at, and at most sites only to those in which the molecule has at least 1.6 of its spin. That shuts out narrow voids, and any where it shares its spin with the film's O. A way counts if it keeps 1.4 at every minimum, though it may have less at a saddle. Splitting, or bonding to the film's O as a singlet, may be easier. A hop's barrier is r²SCAN's highest saddle over the start, with no zero-point energy or correction for images. Where it has several, those within 0.1 eV of that one were tested too, and some lower ones, as where its prefactor is large. Its rate adds the waiting time over any of them that lengthens the wait by a quarter or more in some method. An untested one may still be the slowest. A rate is along that one way, and counts no time in any minimum but the start. A hop's end may fall further. A single hop may be undone, so these aren't the activation energies of diffusion. Climbing-image nudged elastic bands (NEBs) ran towards the likeliest neighbouring minima. A saddle was sought at each hump, and any that converged was relaxed down both sides, until saddles, or NEBs with no hump, joined the two ends, or a few rounds had run. The lowest hops found are given, with each sort of end in turn. Rates are from harmonic transition-state theory with quantum modes and no thermal expansion, times Skodje and Truhlar's tunnelling factor for a parabolic barrier. A prefactor is one saddle's rate divided by exp(−barrier/kT), so it includes the zero-point energy, which the barrier leaves out. Every method's rate has r²SCAN's prefactor, in which any other mode within 15 cm⁻¹ of zero counts as 15. The modes are the whole cell's, at the lower cutoff. Structures and charges are r²SCAN's. A way that was still unjoined after a few rounds of NEBs was dropped, unless those put it under every joined hop, in which case more were run. In, Ga and Zn count as bonded to O, F or N within 2.65, 2.35 and 2.5 Å, and to Cl within 0.35 more. Two anions are bonded within 2.1 Å, or 2.3 with Cl. A metal's count of O leaves out an added O₂. Its bond to O is broken or made if it passes that length by 0.15 Å on both sides.", "film's_making": "The film is modelled by 8 cubic, periodic and stoichiometric cells of 171 atoms, with no surface and no hydrogen of their own. A learned potential cooled each from a melt, at 10 K/ps from 1,900 to 700 K, at no pressure. r²SCAN relaxed the cells to zero pressure, though a cube keeps a shear stress of about 1 GPa, and aged them: it put a vacancy (neutral, and +2) or a proton at each O, or a hydride beside each metal atom, relaxed, undid that and relaxed again, and kept any form that was over 0.04 eV lower with no O–O or metal–metal bond. A wider search can still find lower ones. A sputtered or ALD film isn't made so, and its structure may differ.", "known_errors": "At 14 sites of seven such defects in two compositions, r²SCAN's search was repeated with about twice the starts and paths. Two, of F and Cl in an O's place, found lower starts and hadn't ended. Of the others' 14 lowest barriers, eight stayed within 0.05 eV, and six fell, by 3 to 23%, so a lower hop is often missed. Converged again in cells four times as large, in r²SCAN at the lower cutoff, 13 barriers moved by 0.06 eV (root mean square; 4% of their mean), and one of them by about 20%. Another, which moves 26 atoms, didn't converge there. At the same structures, 94 r²SCAN barriers, none of them O₂'s, differed in VASP by 0.05 eV (root mean square; 4% of their mean), and the oxide ion's by 9%. Against the RPA at the same structures, 131 barriers of F, Cl, N₂ and the oxide ion differed by 8% in r²SCAN, 4% in HSE06, 5% in DD-PBE0 and 14% in HISS (root mean squares, over their mean of 1.3 eV). These defects' prefactors weren't tested, and nor was the harmonic approximation.", "lab_check": "We know of no measured barrier or rate that is surely this defect's, so these values are unchecked.", "cell": {"atoms": "In36 Ga18 Zn18 O99", "side_Å": 13.11, "film's_density_g/cm³": 6.1}, "site": "cell 7, site 144, an O that was chosen beside its cell's widest void", "charges": [{"charge": "0", "start": {"it_is": "a triplet O₂ molecule", "bonds": ["O–O at 1.214 Å"], "its_anions": [{"atom": "O", "its_metals_(and_how_many_O_each_has)": "none", "Bader_charge_e": -0.01, "spin": 0.95}, {"atom": "O", "its_metals_(and_how_many_O_each_has)": "Zn at 2.38 Å (5 O), In at 2.63 Å (5 O)", "Bader_charge_e": -0.15, "spin": 0.81}]}, "other_charges'_lowest_forms,_with_electrons_at_the_conduction_edge": {"−1": {"away_Å": 0.2, "over_this_start,_with_that_move_but_no_barrier_eV": {"r²SCAN": -0.41, "HSE06": -0.58, "DD-PBE0": -0.94, "HISS": -0.97, "HSE06, relaxed": -0.61}}, "−2": {"away_Å": 2.8, "over_this_start,_with_that_move_but_no_barrier_eV": {"r²SCAN": -1.07, "HSE06": -1.4, "DD-PBE0": -2.15, "HISS": -2.3, "HSE06, relaxed": -1.46}}}, "search": "12 relaxations at neighbouring places, 4 NEBs and 4 saddles, some of which may be the same", "hops": "None with a converged saddle, and its charge and spin kept all the way, was found within about 3.5 eV, which doesn't show that there is none.", "notes": ["r²SCAN's search found a way at about 1.35 eV on which its charge or spin doesn't stay in place, and which isn't counted.", "In r²SCAN, HSE06, DD-PBE0, HISS and relaxed HSE06, another charge's lowest form lies under this one, so it may sooner change its charge in a film that has free electrons. Doing so in place may take more."]}], "note_on_the_runs": "A run of rough relaxations has up to four, with the time of all and the steps of the longest.", "run_times": ["rough r²SCAN relaxations of a search, in our DFT code, 3 runs (173 atoms): 1,784 to 4,263 s each on 8 vCPUs (Intel Xeon).", "rough r²SCAN bands, with their saddles and descents, in our DFT code, 4 runs (173 atoms): 1,313 to 12,747 s each on 8 vCPUs (AMD EPYC, Intel Xeon)."]}